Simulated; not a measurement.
{"material": "P4₂/mnm MgF₂(101) on P4₂/mnm GeO₂(100)", "family": "junctions of semiconductors and insulators", "design": {"substrate": "GeO2", "film": "MgF2", "fit": 1}, "method": "One abrupt interface between two stoichiometric slabs in vacuum, at 0 K, with the film strained to the substrate. Indices are on the axes of each space group's standard setting. Each crystal was relaxed beforehand in r²SCAN+rVV10 in VASP. The learned potential PET-MAD ranked its faces and endings, and with D3 chose the arrangement, and but for magnetic metals and some other magnets set the film's thinning and inner displacements and each slab's far face, which DFT holds as they are. r²SCAN+rVV10 in our DFT code (PAW, 480 eV, dipole correction) relaxed up to 6 Å on each side of the interface, and the same atoms of each slab alone, for up to three pairs of endings. The values are those of the pair with the highest work of separation less the cost of its two cuts, which is the potential's less what the bare slabs gain in DFT. Band edges are those of the unstrained bulk crystals in HSE06, plus any spin–orbit shift from r²SCAN in VASP, lined up by the atoms' potentials in each slab's middle, and followed to the interface along any field there.", "check_against_measurements": {"summary": "The valence offsets were compared with published measurements on 103 pairs, whatever face was measured, and the conduction offsets on 40, many of them derived from measured gaps. They were 0.91 and 0.93 eV off (root mean square). Half of the valence offsets were within 0.38 eV, but 19 missed by over 1 eV, and the worst by 3.9 eV. Sorted afterwards, those with a face that is said to be made neutral by a partly filled plane, or with a warning of a field, did no better than predicting no change, and those with a gap of over 6 eV were about 1.2 eV off. The work and the dipole are unchecked. About a fifth of the library was added after this comparison: most of its magnets, ordered alloys and semimetals, every crystal of over 24 atoms, and those with Pr, Nd or a noble gas.", "properties": {"valence offset": {"bar": "missed, with a mean error in a change of 0.92 eV, against a bar of 0.35 and 1.76 for predicting no change", "least_change_taken_as_resolved": "0.95 eV"}, "conduction offset": {"bar": "missed, with a mean error in a change of 0.70 eV, against a bar of 0.35 and 1.42 for predicting no change", "least_change_taken_as_resolved": "0.95 eV"}}}, "warnings": ["Nothing tests how far the two crystals would react in time, or whether this interface could be grown. Other faces, endings or oxygen contents can give very different values."], "substrate": {"formula": "GeO2", "space_group": "P4_2/mnm", "lattice_lengths_A": [4.4, 4.4, 2.875], "face": "(100)", "cells_in_the_ending": 1, "outer_planes_before_relaxing": "O, Ge at 0.9 Å, O at 1.7 Å, O at 2.2 Å", "on_the_relaxed_bare_face": "each element's outermost atom lies at a depth of 0.0 Å for O and 1.0 Å for Ge", "hse06_gap_eV": 3.75, "r2scan_rvv10_gap_without_spin_orbit_coupling_eV": 2.51, "spin_orbit_coupling_included": true, "bare_ionisation_energy_eV": 9.57, "bare_electron_affinity_eV": 5.82}, "film": {"formula": "MgF2", "space_group": "P4_2/mnm", "lattice_lengths_A": [4.586, 4.586, 3.027], "face": "(101)", "cells_in_the_ending": 1, "outer_planes_before_relaxing": "F₂, Mg₂ at 0.8 Å, F₂ at 1.5 Å, F₂ at 2.5 Å", "on_the_relaxed_bare_face": "each element's outermost atom lies at a depth of 0.0 Å for F and 0.8 Å for Mg", "note": "The lattice lengths are the unstrained crystal's, and the bare levels the strained film's.", "hse06_gap_eV": 9.63, "r2scan_rvv10_gap_without_spin_orbit_coupling_eV": 8.14, "spin_orbit_coupling_included": false, "bare_ionisation_energy_eV": 10.65, "bare_electron_affinity_eV": 1.02}, "fit": "1 cell of MgF₂(101) on 2 of GeO₂(100), with [010] along [010], in 25.3 Å² and 96 atoms; the film is strained by +4.7% and −4.1% in the plane and +0.2% along its normal", "values": {"valence_offset_eV": -2.79, "conduction_offset_eV": 3.09, "work_of_separation_J_per_m2": 1.86, "shortest_distance_across_A": 1.99, "interface_dipole_eV": -1.72, "alignment": "straddling (type I), with the lower conduction edge in GeO₂ and the higher valence edge in GeO₂"}, "standard_errors": {}, "definitions": {"valence_offset_eV": "The film's valence edge less the substrate's.", "conduction_offset_eV": "The film's conduction edge less the substrate's.", "work_of_separation_J_per_m2": "The energy to part the interface into two relaxed slabs, with the film still strained.", "shortest_distance_across_A": "The shortest distance between an atom of the substrate and one of the film.", "interface_dipole_eV": "How far joining raises the film's levels against the substrate's, from where a common vacuum level puts them."}, "search": ["the learned potential PET-MAD, with D3's dispersion, relaxed 32 placings, and has a work of separation of 1.82 J/m² for this one", "GeO₂ ends, before relaxing and in one cell of its face, in O, Ge at 0.9 Å, O at 1.7 Å, O at 2.2 Å", "MgF₂ ends, before relaxing and in one cell of its face, in F₂, Mg₂ at 0.8 Å, F₂ at 1.5 Å, F₂ at 2.5 Å"], "other_endings": [], "bonding": "shortest distance across 1.99 Å (Mg–O, the film's atom first); contacts within 1.17 times their covalent radii and 0.7 Å of both atoms' shortest: Mg–O 7.9 per nm² at 1.99–2.00 Å, F–Ge 7.9 per nm² at 2.04–2.06 Å", "structure": {"cell_A": [[0.0, 4.4, 0.0], [-5.751, 0.0, 0.0], [0.0, 0.0, 51.2]], "symbols": "O Ge O O Ge O O Ge O O Ge O O Ge O O Ge O O Ge O O Ge O O Ge O O Ge O O Ge O O Ge O O Ge O O Ge O O Ge O O Ge O F F Mg Mg F F F F Mg Mg F F F F Mg Mg F F F F Mg Mg F F F F Mg Mg F F F F Mg Mg F F F F Mg Mg F F F F Mg Mg F F", "substrate_atoms": 48, "positions_from_the_learned_potential_A": [[-2.88, 1.6, 6.88], [-1.44, 2.12, 7.85], [-2.88, 3.2, 8.63], [-1.44, 0.92, 9.24], [-2.88, 0.0, 10.05], [-1.44, 3.54, 10.9], [-2.88, 1.34, 11.4], [-1.44, 2.2, 12.26], [-2.88, 3.06, 13.11], [-1.44, 0.86, 13.6], [-2.88, 0.0, 14.46], [-1.44, 3.54, 15.31], [-2.88, 1.34, 15.8], [-1.44, 2.2, 16.66], [-2.88, 3.06, 17.51], [-1.44, 0.86, 18.0], [-2.88, 0.0, 18.86], [-1.44, 3.54, 19.7], [-2.88, 1.33, 20.23], [-1.44, 2.21, 21.06], [-2.87, 3.11, 21.87], [-1.44, 0.96, 22.47], [-2.88, 4.36, 23.25], [-1.43, 3.62, 24.12], [-0.0, 1.6, 6.88], [-4.31, 2.12, 7.85], [-5.75, 3.2, 8.63], [-4.31, 0.92, 9.24], [-5.75, 0.0, 10.05], [-4.31, 3.54, 10.9], [-0.0, 1.34, 11.4], [-4.31, 2.2, 12.26], [0.0, 3.06, 13.11], [-4.31, 0.86, 13.6], [0.0, 0.0, 14.46], [-4.31, 3.54, 15.31], [0.0, 1.34, 15.8], [-4.31, 2.2, 16.66], [0.0, 3.06, 17.51], [-4.31, 0.86, 18.0], [0.0, 0.0, 18.86], [-4.31, 3.54, 19.7], [-5.75, 1.33, 20.23], [-4.31, 2.21, 21.06], [-0.0, 3.11, 21.87], [-4.31, 0.96, 22.5], [-5.75, 4.37, 23.25], [-4.31, 3.56, 24.09], [-5.12, 3.63, 44.32], [-2.24, 3.28, 44.32], [-3.79, 2.49, 43.52], [-0.92, 0.01, 43.51], [-2.57, 1.06, 42.81], [-5.44, 1.45, 42.81], [-1.05, 3.64, 41.73], [-3.93, 3.26, 41.73], [-5.53, 2.33, 41.0], [-2.66, 0.17, 41.0], [-4.26, 1.05, 40.22], [-1.39, 1.45, 40.22], [-2.72, 3.66, 39.23], [-5.59, 3.24, 39.22], [-1.48, 2.35, 38.46], [-4.35, 0.15, 38.46], [-0.23, 1.04, 37.68], [-3.11, 1.46, 37.69], [-4.46, 3.66, 36.7], [-1.59, 3.24, 36.69], [-3.22, 2.35, 35.93], [-0.35, 0.15, 35.92], [-1.98, 1.04, 35.15], [-4.85, 1.46, 35.16], [-0.45, 3.66, 34.17], [-3.33, 3.24, 34.16], [-4.97, 2.35, 33.39], [-2.09, 0.15, 33.39], [-3.72, 1.04, 32.62], [-0.85, 1.46, 32.63], [-2.2, 3.66, 31.64], [-5.08, 3.24, 31.63], [-0.96, 2.35, 30.86], [-3.83, 0.15, 30.86], [-5.42, 1.07, 30.07], [-2.56, 1.43, 30.08], [-3.93, 3.61, 29.13], [-1.06, 3.29, 29.13], [-2.65, 2.35, 28.32], [-5.49, 0.14, 28.32], [-1.32, 1.11, 27.55], [-4.2, 1.38, 27.46], [-5.65, 3.54, 26.62], [-2.78, 3.31, 26.61], [-4.33, 2.37, 25.68], [-1.46, 0.15, 25.88], [-2.88, 1.19, 24.88], [-0.01, 1.22, 24.88]], "relaxed_positions_A": [[-2.88, 1.6, 6.88], [-1.44, 2.12, 7.85], [-2.88, 3.2, 8.63], [-1.44, 0.92, 9.24], [-2.88, 0.0, 10.05], [-1.44, 3.54, 10.9], [-2.88, 1.34, 11.4], [-1.44, 2.2, 12.26], [-2.88, 3.06, 13.11], [-1.44, 0.86, 13.6], [-2.88, 0.0, 14.46], [-1.44, 3.54, 15.31], [-2.88, 1.34, 15.8], [-1.44, 2.2, 16.66], [-2.88, 3.06, 17.51], [-1.44, 0.86, 18.0], [-2.88, 0.0, 18.86], [-1.44, 3.54, 19.7], [-2.88, 1.33, 20.22], [-1.44, 2.2, 21.06], [-2.87, 3.11, 21.86], [-1.44, 0.96, 22.47], [-2.88, 4.36, 23.24], [-1.43, 3.62, 24.11], [-0.0, 1.6, 6.88], [-4.31, 2.12, 7.85], [-5.75, 3.2, 8.63], [-4.31, 0.92, 9.24], [-5.75, 0.0, 10.05], [-4.31, 3.54, 10.9], [-0.0, 1.34, 11.4], [-4.31, 2.2, 12.26], [0.0, 3.06, 13.11], [-4.31, 0.86, 13.6], [0.0, 0.0, 14.46], [-4.31, 3.54, 15.31], [0.0, 1.34, 15.8], [-4.31, 2.2, 16.66], [0.0, 3.06, 17.51], [-4.31, 0.86, 18.0], [0.0, 0.0, 18.86], [-4.31, 3.54, 19.69], [-5.75, 1.33, 20.22], [-4.31, 2.21, 21.06], [-0.0, 3.11, 21.86], [-4.31, 0.96, 22.49], [-5.74, 4.36, 23.25], [-4.31, 3.56, 24.08], [-5.12, 3.63, 44.33], [-2.25, 3.28, 44.33], [-3.8, 2.49, 43.53], [-0.92, 0.01, 43.53], [-2.57, 1.06, 42.82], [-5.44, 1.45, 42.82], [-1.05, 3.64, 41.74], [-3.93, 3.26, 41.74], [-5.53, 2.33, 41.01], [-2.66, 0.17, 41.01], [-4.27, 1.05, 40.23], [-1.39, 1.45, 40.23], [-2.72, 3.66, 39.24], [-5.6, 3.24, 39.23], [-1.48, 2.35, 38.47], [-4.35, 0.15, 38.47], [-0.24, 1.04, 37.7], [-3.11, 1.46, 37.7], [-4.46, 3.66, 36.71], [-1.59, 3.24, 36.7], [-3.22, 2.35, 35.94], [-0.35, 0.15, 35.94], [-1.98, 1.04, 35.17], [-4.85, 1.46, 35.17], [-0.46, 3.66, 34.18], [-3.33, 3.24, 34.17], [-4.97, 2.35, 33.41], [-2.09, 0.15, 33.41], [-3.73, 1.04, 32.64], [-0.85, 1.46, 32.64], [-2.2, 3.66, 31.65], [-5.08, 3.24, 31.64], [-0.96, 2.35, 30.88], [-3.84, 0.15, 30.88], [-5.42, 1.07, 30.07], [-2.56, 1.43, 30.08], [-3.93, 3.61, 29.13], [-1.06, 3.29, 29.13], [-2.66, 2.35, 28.32], [-5.49, 0.14, 28.32], [-1.32, 1.11, 27.54], [-4.2, 1.38, 27.46], [-5.65, 3.54, 26.62], [-2.78, 3.31, 26.61], [-4.33, 2.37, 25.69], [-1.46, 0.14, 25.87], [-2.88, 1.19, 24.88], [-0.01, 1.22, 24.87]], "largest_force_eV_per_A": 0.058}, "run_times": ["structure search with the learned potential PET-MAD and D3 (96 atoms): 221 s on 16 vCPUs (AMD EPYC).", "r²SCAN+rVV10 potentials and edges of a bulk crystal in our DFT code, 2 runs (6 atoms): 3 to 4 s each on 16 vCPUs (AMD EPYC).", "HSE06 band edges of a bulk crystal in our DFT code, 2 runs (6 atoms): 5 s each on 16 vCPUs (AMD EPYC, Intel Xeon).", "r²SCAN+rVV10 relaxation of a slab in our DFT code, 3 runs (48 to 96 atoms): 59 to 238 s each on 16 vCPUs (AMD EPYC, Intel Xeon).", "r²SCAN+rVV10 single point of a slab in our DFT code, 3 runs (48 to 96 atoms): 16 to 71 s each on 16 vCPUs (AMD EPYC, Intel Xeon)."]}